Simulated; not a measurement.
{"formula": "Sr3Au4", "space_group": "R-3", "property": "Bader charges", "method": {"name": "r²SCAN, with Bader's analysis of the density", "program": "our DFT code", "known_error": "In our tests on over 100 crystals, our DFT code's and VASP's mean charges of an element differed by 0.01 e in the median, and by about 0.3 e at most, in perchlorates, where our DFT code's match a calculation with all the electrons."}, "notes": ["Sites are numbered by element in the order of the structure's list, and are given only where an element's atoms differ by 0.05 e or more.", "A Bader charge is not an oxidation state: in a salt it's usually smaller, and in an alloy it also counts how the atoms share the space.", "Our own script averages the atoms' charges, and gives any maximum of the density on a bond between two like atoms of a non-metal or metalloid to those atoms.", "Electrons between the atoms, as in an electride, count as an atom's unless the density has a maximum there.", "The values leave out spin–orbit coupling."], "caution": "The crystal's structure or ground state is in some doubt; see the notes after the results.", "values": {"mean_charges_e": {"Sr": 1.41, "Au": -1.05}, "charges_of_unlike_sites_e": {"Au1": -1.07, "Au2": -1.0, "Au3": -1.06}, "mean_basin_volumes_Å3": {"Sr": 19.0, "Au": 32.7}}, "structure": {"cell": {"a": 14.413, "c": 6.269}, "sites": [["Sr", "18f", 0.045, 0.2075, 0.2396], ["Au", "3a", 0, 0, 0], ["Au", "3b", 0, 0, 0.5], ["Au", "18f", 0.052, 0.4428, 0.391]], "relaxed_in": "r²SCAN", "starting_structure": "a guess, made by putting other elements into another crystal's structure, and relaxing or resizing it with learned potentials"}, "ground_state": {"method": "r²SCAN", "program": "our DFT code", "energy_above_hull_meV_per_atom": 21, "magnetic_order": "none"}, "notes_on_the_results": {"notes": ["The remaining notes are on the crystal's structure and ground state.", "The crystal lies 21 meV per atom above another structure of this formula, one built by analogy with a form of Sr₃Si₄, in space group Immm."]}, "run_times": {"this_property": ["Our DFT code, r²SCAN single point with Bader charges (14 atoms, 288 k-points): 27 s on 16 vCPUs (Intel Xeon)."]}}